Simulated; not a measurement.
{"material": "P-3m1 PtTe₂(0001) on P4₂/mbc PdSe(100)", "family": "metals on semiconductors and insulators", "design": {"substrate": "PdSe", "film": "PtTe2", "fit": 1}, "method": "One abrupt interface between two stoichiometric slabs in vacuum, at 0 K, with the film strained to the substrate. Indices are on the axes of each space group's standard setting. Each crystal was relaxed beforehand in r²SCAN+rVV10 in VASP. The learned potential PET-MAD ranked its faces and endings, and with D3 chose the arrangement, and but for magnetic metals and some other magnets set the film's thinning and inner displacements and each slab's far face, which DFT holds as they are. r²SCAN+rVV10 in our DFT code (PAW, 480 eV, dipole correction) relaxed up to 6 Å on each side of the interface, and the same atoms of each slab alone, for up to three pairs of endings. The values are those of the pair with the highest work of separation less the cost of its two cuts, which is the potential's less what the bare slabs gain in DFT. Band edges are those of the unstrained bulk crystals in HSE06, plus any spin–orbit shift from r²SCAN in VASP, lined up by the atoms' potentials in each slab's middle, and followed to the interface along any field there.", "check_against_measurements": {"summary": "The barriers were compared with published measurements on 249 pairs, whatever face was measured and with a pair's two barriers related by its measured gap, and were 0.45 eV off for electrons and 0.53 for holes (root mean square), with the largest misses on wide gaps. Their differences between two substrates under one metal beat predicting none, though for electrons only narrowly without the gaps of over 5 eV, but those between two metals on one substrate didn't: they were 0.44 eV off against 0.38, though 70% of those measured at 0.2 eV or more had the right sign. The works were compared with those of 62 pairs, mostly from liquid drops on ceramics or glass and then raised by 28% (the median by which the solid metals' calculated surface energies exceed their liquids' measured surface tensions), and were 0.76 J/m² too high on average, most of all on nitrides, SiC and diamond, and their differences were worse than predicting none (1.04 against 0.54 J/m²). The dipole is unchecked. Where two metals' barriers were calculated to differ by 0.65 eV or more, the measured difference was typically a third of that, so a ranking of metals is the calculation's, and may not hold in real contacts. The 25 electron barriers that were calculated at 0.6 eV or less, with 1.5 eV or more for holes, were 0.5 eV too low on average. About a fifth of the library was added after this comparison: most of its magnets, ordered alloys and semimetals, every crystal of over 24 atoms, and those with Pr, Nd or a noble gas. Eleven electron barriers with those metals, seven of them Cr's, were then 0.77 eV off, or 0.43 without Cr on BN, which was 2.2 eV too low. Three more were stopped unfinished.", "properties": {"electron barrier": {"bar": "missed, with an error in a change of substrate of 0.63 eV, against a bar of 0.40 and 1.31 for predicting no change", "least_change_taken_as_resolved": "0.65 eV"}, "hole barrier": {"bar": "missed, with an error in a change of substrate of 0.80 eV, against a bar of 0.40 and 1.71 for predicting no change", "least_change_taken_as_resolved": "0.8 eV"}}, "failed": {"a barrier's change between two metals on one substrate": "an error of 0.44 eV, against a bar of 0.40 and 0.38 for predicting no change", "work of separation": "an error in a change of 1.04 J/m², against a bar of 0.45 and 0.54 for predicting no change"}}, "known_limit": "Against measurements of liquid metals on crystals with a gap, this method's works of separation did worse than predicting no change. They are those of ideal, clean faces, and can be many times the measured ones, above all on diamond, SiC and nitrides.", "warnings": ["Only those faces of PdSe that have small cells were tried, so it may have one of lower energy.", "Nothing tests how far the two crystals would react in time, or whether this interface could be grown. Other faces, endings or oxygen contents can give very different values."], "caution": "Some of these results are doubtful; see the notes after them.", "substrate": {"formula": "PdSe", "space_group": "P4_2/mbc", "lattice_lengths_A": [11.649, 11.649, 7.026], "face": "(100)", "cells_in_the_ending": 1, "outer_planes_before_relaxing": "Pd, Pd₂Se₄ at 0.7 Å, Pd₂ at 1.1 Å, Se₂ at 1.5 Å", "on_the_relaxed_bare_face": "each element's outermost atom lies at a depth of 0.0 Å for Se and 0.2 Å for Pd", "hse06_gap_eV": 0.91, "r2scan_rvv10_gap_without_spin_orbit_coupling_eV": 0.36, "spin_orbit_coupling_included": true, "bare_ionisation_energy_eV": 6.12, "bare_electron_affinity_eV": 5.21}, "film": {"formula": "PtTe2", "space_group": "P-3m1", "lattice_lengths_A": [4.042, 4.042, 5.304], "face": "(0001)", "cells_in_the_ending": 1, "outer_planes_before_relaxing": "Te, Pt at 1.4 Å, Te at 2.7 Å", "on_the_relaxed_bare_face": "each element's outermost atom lies at a depth of 0.0 Å for Te and 1.4 Å for Pt", "note": "The lattice lengths are the unstrained crystal's, and the bare levels the strained film's.", "bare_work_function_eV": 4.46}, "fit": "6 cells of PtTe₂(0001) on 1 of PdSe(100), with [1-100] along [001], in 81.8 Å² and 150 atoms; the film is strained by +0.3% and −4.0% in the plane and +3.4% along its normal", "values": {"electron_barrier_eV": 0.21, "hole_barrier_eV": 0.7, "work_of_separation_J_per_m2": 0.76, "shortest_distance_across_A": 2.58, "interface_dipole_eV": -0.95}, "standard_errors": {"electron_barrier_eV": 0.2, "hole_barrier_eV": 0.2, "interface_dipole_eV": 0.2}, "definitions": {"electron_barrier_eV": "The substrate's conduction edge less the Fermi level.", "hole_barrier_eV": "The Fermi level less the substrate's valence edge.", "work_of_separation_J_per_m2": "The energy to part the interface into two relaxed slabs, with the film still strained.", "shortest_distance_across_A": "The shortest distance between an atom of the substrate and one of the film.", "interface_dipole_eV": "How far joining raises the film's levels against the substrate's, from where a common vacuum level puts them.", "standard_errors": "Rough allowances for tied endings, a field in a slab, charge in r²SCAN's bands or a semimetal's gap on the k-mesh. They aren't statistical, and leave out the method's own error."}, "search": ["the learned potential PET-MAD, with D3's dispersion, relaxed 32 placings of 2 pairs of endings, and has a work of separation of 0.81 J/m² for this one", "PdSe ends, before relaxing and in one cell of its face, in Pd, Pd₂Se₄ at 0.7 Å, Pd₂ at 1.1 Å, Se₂ at 1.5 Å", "PtTe₂ ends, before relaxing and in one cell of its face, in Te, Pt at 1.4 Å, Te at 2.7 Å"], "other_endings": ["in the same DFT with PdSe ending in Pd, Se₂ at 0.6 Å, Pd₂ at 1.1 Å, Pd₂Se₄ at 1.5 Å, which ranks 0.10 J/m² behind: electron barrier 0.23 eV, hole barrier 0.68 eV, dipole −0.80 eV and work of separation 0.73 J/m², with a bare ionisation energy of 5.94 eV for PdSe and Te–Pd nearest across (its joined cell's furthest atom, of Pd, moved 0.85 Å; less sure, for charge in r²SCAN's own bands and states deep in a bare slab's gap)"], "bonding": "shortest distance across 2.58 Å (Te–Pd, the film's atom first); contacts within 1.17 times their covalent radii and 0.7 Å of both atoms' shortest: Te–Pd 6.1 per nm² at 2.58–3.08 Å, Te–Se 1.2 per nm² at 3.00 Å", "structure": {"cell_A": [[7.026, 0.0, 0.0], [0.0, 11.649, 0.0], [0.0, 0.0, 51.2]], "symbols": "Pd Se Se Se Se Pd Pd Pd Pd Se Se Pd Pd Se Se Pd Pd Pd Pd Se Se Se Se Pd Pd Se Se Se Se Pd Pd Pd Pd Se Se Pd Pd Se Se Pd Pd Pd Pd Se Se Se Se Pd Pd Se Se Se Se Pd Pd Pd Pd Se Se Pd Pd Se Se Pd Pd Pd Pd Se Se Se Se Pd Pd Se Se Se Se Pd Pd Pd Pd Se Se Pd Pd Se Se Pd Pd Pd Pd Se Se Se Se Pd Te Pt Te Te Pt Te Te Pt Te Te Pt Te Te Pt Te Te Pt Te Te Pt Te Te Pt Te Te Pt Te Te Pt Te Te Pt Te Te Pt Te Te Pt Te Te Pt Te Te Pt Te Te Pt Te Te Pt Te Te Pt Te", "substrate_atoms": 96, "positions_from_the_learned_potential_A": [[0.0, 2.46, 7.02], [1.67, 4.37, 6.84], [5.37, 4.37, 6.84], [5.42, 9.22, 7.1], [1.61, 9.21, 7.1], [5.55, 6.81, 7.43], [1.48, 6.81, 7.43], [3.51, 10.69, 7.57], [3.52, 2.9, 7.53], [1.91, 1.09, 7.89], [5.13, 1.09, 7.89], [0.01, 4.52, 8.74], [0.0, 9.86, 8.87], [1.95, 7.1, 9.75], [5.08, 7.1, 9.75], [3.51, 9.01, 10.0], [3.51, 5.29, 10.28], [1.73, 1.3, 10.33], [5.3, 1.3, 10.33], [5.42, 3.76, 10.43], [1.61, 3.76, 10.43], [5.32, 10.52, 10.52], [1.7, 10.52, 10.52], [7.02, 7.31, 11.2], [0.0, 4.31, 12.19], [1.76, 1.12, 12.79], [5.27, 1.12, 12.79], [1.58, 7.89, 12.95], [5.44, 7.89, 12.95], [5.27, 10.33, 12.98], [1.76, 10.33, 12.98], [3.51, 6.35, 13.18], [3.51, 2.7, 13.33], [5.09, 4.54, 13.73], [1.93, 4.54, 13.73], [0.0, 1.66, 14.36], [0.0, 7.48, 14.79], [5.09, 10.37, 15.43], [1.93, 10.37, 15.43], [3.51, 8.52, 15.83], [3.51, 0.53, 15.98], [1.76, 4.51, 16.18], [5.27, 4.51, 16.18], [1.58, 2.06, 16.21], [5.44, 2.06, 16.21], [5.27, 6.95, 16.37], [1.76, 6.95, 16.37], [0.0, 10.14, 16.96], [0.0, 1.51, 18.02], [1.76, 4.7, 18.61], [5.27, 4.7, 18.61], [5.44, 9.59, 18.77], [1.58, 9.59, 18.77], [5.27, 7.14, 18.8], [1.76, 7.14, 18.8], [3.51, 11.12, 19.0], [3.51, 3.13, 19.15], [1.93, 1.28, 19.55], [5.09, 1.28, 19.55], [0.0, 4.16, 20.19], [0.0, 9.99, 20.62], [1.93, 7.1, 21.25], [5.09, 7.1, 21.25], [3.51, 8.95, 21.65], [3.51, 5.3, 21.8], [1.76, 1.31, 22.0], [5.27, 1.31, 22.0], [5.44, 3.76, 22.03], [1.58, 3.76, 22.03], [5.27, 10.52, 22.19], [1.76, 10.52, 22.19], [0.0, 7.34, 22.79], [7.03, 4.31, 23.84], [1.74, 1.11, 24.46], [5.31, 1.11, 24.46], [1.62, 7.86, 24.52], [5.39, 7.87, 24.51], [5.25, 10.31, 24.62], [1.77, 10.31, 24.62], [3.51, 6.3, 24.75], [3.52, 2.66, 25.0], [5.11, 4.53, 25.36], [1.93, 4.52, 25.37], [0.01, 1.68, 26.1], [7.01, 7.24, 26.22], [5.09, 10.35, 27.05], [1.88, 10.36, 27.06], [3.48, 8.55, 27.41], [3.51, 0.56, 27.64], [2.12, 4.54, 27.84], [4.94, 4.52, 27.85], [1.66, 2.15, 27.88], [5.38, 2.13, 27.83], [5.28, 6.99, 27.93], [1.7, 6.96, 27.94], [7.0, 9.09, 28.13], [6.19, 4.12, 44.36], [4.99, 2.18, 42.94], [0.27, 2.18, 41.54], [6.02, 4.12, 38.82], [4.83, 2.18, 37.41], [0.12, 2.18, 36.0], [5.86, 4.09, 33.2], [4.67, 2.19, 31.77], [7.01, 2.17, 30.37], [6.19, 8.0, 44.36], [4.99, 6.06, 42.94], [0.27, 6.06, 41.54], [6.02, 8.01, 38.82], [4.83, 6.07, 37.41], [0.12, 6.06, 36.0], [5.84, 7.98, 33.4], [4.66, 6.08, 31.93], [6.97, 6.1, 30.54], [2.68, 6.06, 44.36], [1.47, 4.12, 42.94], [3.78, 4.12, 41.54], [2.51, 6.07, 38.82], [1.31, 4.12, 37.41], [3.63, 4.12, 36.0], [2.35, 6.01, 33.33], [1.17, 4.13, 31.83], [3.57, 4.24, 30.25], [6.19, 0.23, 44.36], [4.99, 9.94, 42.94], [0.27, 9.94, 41.54], [6.02, 0.24, 38.82], [4.83, 9.95, 37.41], [0.12, 9.95, 36.0], [5.87, 0.31, 33.26], [4.65, 9.95, 32.0], [6.96, 9.88, 30.6], [2.68, 9.94, 44.36], [1.47, 8.0, 42.94], [3.78, 8.0, 41.54], [2.51, 9.95, 38.82], [1.31, 8.01, 37.41], [3.63, 8.01, 36.0], [2.34, 9.98, 33.37], [1.14, 7.99, 32.04], [3.42, 8.04, 30.62], [2.68, 2.18, 44.36], [1.47, 0.24, 42.94], [3.78, 0.24, 41.54], [2.51, 2.18, 38.82], [1.31, 0.24, 37.41], [3.63, 0.24, 36.0], [2.36, 2.2, 33.22], [1.16, 0.25, 31.86], [3.47, 0.19, 30.48]], "relaxed_positions_A": [[0.0, 2.46, 7.02], [1.67, 4.37, 6.84], [5.37, 4.37, 6.84], [5.42, 9.22, 7.1], [1.61, 9.21, 7.1], [5.55, 6.81, 7.43], [1.48, 6.81, 7.43], [3.51, 10.69, 7.57], [3.52, 2.9, 7.53], [1.91, 1.09, 7.89], [5.13, 1.09, 7.89], [0.01, 4.52, 8.74], [0.0, 9.86, 8.87], [1.95, 7.1, 9.75], [5.08, 7.1, 9.75], [3.51, 9.01, 10.0], [3.51, 5.29, 10.28], [1.73, 1.3, 10.33], [5.3, 1.3, 10.33], [5.42, 3.76, 10.43], [1.61, 3.76, 10.43], [5.32, 10.52, 10.52], [1.7, 10.52, 10.52], [7.02, 7.31, 11.2], [0.0, 4.31, 12.19], [1.76, 1.12, 12.79], [5.27, 1.12, 12.79], [1.58, 7.89, 12.95], [5.44, 7.89, 12.95], [5.27, 10.33, 12.98], [1.76, 10.33, 12.98], [3.51, 6.35, 13.18], [3.51, 2.7, 13.33], [5.09, 4.54, 13.73], [1.93, 4.54, 13.73], [0.0, 1.66, 14.36], [0.0, 7.48, 14.79], [5.09, 10.37, 15.43], [1.93, 10.37, 15.43], [3.51, 8.52, 15.83], [3.51, 0.53, 15.98], [1.76, 4.51, 16.18], [5.27, 4.51, 16.18], [1.58, 2.06, 16.21], [5.44, 2.06, 16.21], [5.27, 6.95, 16.37], [1.76, 6.95, 16.37], [0.0, 10.14, 16.96], [0.0, 1.51, 18.02], [1.76, 4.7, 18.61], [5.27, 4.7, 18.61], [5.44, 9.59, 18.77], [1.58, 9.59, 18.77], [5.27, 7.14, 18.8], [1.76, 7.14, 18.8], [3.51, 11.12, 19.0], [3.51, 3.13, 19.15], [1.93, 1.28, 19.55], [5.09, 1.28, 19.55], [0.0, 4.16, 20.19], [0.0, 9.99, 20.62], [1.93, 7.1, 21.25], [5.09, 7.1, 21.25], [3.51, 8.95, 21.65], [3.51, 5.3, 21.8], [1.76, 1.31, 22.0], [5.27, 1.31, 22.0], [5.44, 3.76, 22.03], [1.58, 3.76, 22.03], [5.27, 10.52, 22.19], [1.76, 10.52, 22.19], [0.0, 7.34, 22.79], [7.03, 4.3, 23.85], [1.76, 1.11, 24.47], [5.3, 1.11, 24.47], [1.63, 7.86, 24.54], [5.39, 7.86, 24.52], [5.21, 10.31, 24.63], [1.81, 10.31, 24.64], [3.51, 6.3, 24.75], [3.53, 2.67, 25.05], [5.12, 4.55, 25.37], [1.93, 4.53, 25.36], [0.02, 1.68, 26.1], [7.01, 7.22, 26.24], [5.1, 10.34, 27.07], [1.9, 10.36, 27.1], [3.49, 8.57, 27.56], [3.52, 0.53, 27.68], [2.1, 4.53, 27.84], [4.96, 4.51, 27.88], [1.68, 2.14, 27.89], [5.39, 2.11, 27.85], [5.3, 6.97, 27.96], [1.69, 6.94, 27.97], [7.01, 9.06, 28.16], [6.13, 4.14, 44.38], [4.92, 2.2, 42.96], [0.2, 2.2, 41.56], [5.96, 4.14, 38.84], [4.76, 2.2, 37.43], [0.05, 2.2, 36.02], [5.84, 4.1, 33.19], [4.65, 2.2, 31.78], [6.98, 2.18, 30.39], [6.13, 8.02, 44.38], [4.92, 6.08, 42.96], [0.2, 6.08, 41.56], [5.96, 8.03, 38.84], [4.76, 6.08, 37.43], [0.05, 6.08, 36.02], [5.82, 7.99, 33.38], [4.63, 6.09, 31.91], [6.95, 6.12, 30.54], [2.61, 6.08, 44.38], [1.41, 4.14, 42.96], [3.72, 4.14, 41.56], [2.44, 6.08, 38.84], [1.25, 4.14, 37.43], [3.57, 4.14, 36.02], [2.34, 6.02, 33.29], [1.15, 4.14, 31.81], [3.57, 4.23, 30.23], [6.13, 0.25, 44.38], [4.92, 9.96, 42.96], [0.2, 9.96, 41.56], [5.96, 0.26, 38.84], [4.76, 9.97, 37.43], [0.05, 9.97, 36.02], [5.87, 0.32, 33.26], [4.64, 9.96, 31.99], [6.94, 9.92, 30.59], [2.61, 9.96, 44.38], [1.41, 8.02, 42.96], [3.72, 8.02, 41.56], [2.44, 9.97, 38.84], [1.25, 8.03, 37.43], [3.57, 8.02, 36.02], [2.34, 10.0, 33.35], [1.12, 8.01, 32.02], [3.4, 8.07, 30.6], [2.61, 2.19, 44.38], [1.41, 0.25, 42.96], [3.72, 0.25, 41.56], [2.44, 2.2, 38.84], [1.25, 0.26, 37.43], [3.57, 0.26, 36.02], [2.36, 2.23, 33.2], [1.15, 0.26, 31.88], [3.45, 0.2, 30.48]], "largest_force_eV_per_A": 0.022}, "notes_on_the_results": {"warnings": ["The Fermi level has reached r²SCAN's own conduction band, whose carriers hold it back, so the barriers are less sure. The edges are read just behind the relaxed atoms."]}, "run_times": ["structure search with the learned potential PET-MAD and D3 (150 atoms): 356 s on 16 vCPUs (AMD EPYC).", "r²SCAN+rVV10 potentials and edges of a bulk crystal in our DFT code (48 atoms): 15 s on 16 vCPUs (AMD EPYC).", "HSE06 band edges of a bulk crystal in our DFT code (48 atoms): 32 s on 60 vCPUs (AMD EPYC).", "r²SCAN+rVV10 relaxation of a slab in our DFT code, 5 runs (54 to 150 atoms): 50 to 538 s each on 16 vCPUs (AMD EPYC, Intel Xeon).", "r²SCAN+rVV10 single point of a slab in our DFT code, 2 runs (150 atoms): 336 to 392 s each on 60 vCPUs (AMD EPYC).", "r²SCAN+rVV10 single point of a slab in our DFT code, 3 runs (54 to 96 atoms): 85 to 299 s each on 16 vCPUs (AMD EPYC)."]}